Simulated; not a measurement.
{"series": "Ordered monolayers: R = biphenyl-4-yl; R–PO(OH)₂ → RPO₃H* + ½ H₂", "what_changes": "the face", "about": "These values are gathered from the members' own records, and the series may have further members that aren't given here. A pair of members is compared in the methods that have both. The methods disagree on it if two put it in opposite orders, each by more than any stated margin, and it's otherwise too close to tell if one is within that margin. Signs are counted likewise. A percentage is null where the mean size is within the margin. Agreement between methods doesn't show that they're right.", "quantities": [{"quantity": "the energy of the equation, per molecule, in eV"}, {"quantity": "the change of work function, in eV", "methods_and_checks": ["Plane-wave PAW DFT in VASP 6.6.1, at 0 K with no vibrations. rev-vdW-DF2 relaxed the structures, and r²SCAN+rVV10, optB88-vdW and BEEF-vdW are single points on those. Each member's value is that of its density nearest to close packing, of up to three, leaving out any so crowded that a sparser layer is over 0.1 eV lower per molecule and lower even per area, and if possible any with an unbound molecule. Its note gives that density, which also moves its values. These calculations missed our marks against measured monolayers, as their changes of work function are off by 69 to 87%, mostly too negative, and their energies are unchecked. A second, harder search of 55 random layers found a packing over 0.1 eV lower for 3 of them, by up to 0.3 eV (16%). It moved their changes of work function, which depend strongly on the packing, by about 0.14 eV (12%) on average, and by up to 1.6 eV."], "members": [{"member": "bare Ag(111)", "note": "At 4.63 molecules per nm².", "rev-vdW-DF2": -0.94, "r²SCAN+rVV10": -0.85, "optB88-vdW": -0.91, "BEEF-vdW": -0.69}, {"member": "bare Al(111)", "note": "At 4.15 molecules per nm². This slab is thin: in single points with six more planes, three layers bound 0.05 to 0.14 eV (3 to 4%) more weakly, and their changes of work function were up to 0.1 eV (8%) more negative. A proton has passed between the cell's heads, which hold 0 and 2 acidic H, so the equation gives only their average form.", "rev-vdW-DF2": -1.79, "r²SCAN+rVV10": -1.98, "optB88-vdW": -1.72, "BEEF-vdW": -1.74}, {"member": "bare Au(111)", "note": "At 4.58 molecules per nm².", "rev-vdW-DF2": -1.44, "r²SCAN+rVV10": -1.29, "optB88-vdW": -1.41, "BEEF-vdW": -1.19}, {"member": "bare Co(0001)", "note": "At 4.76 molecules per nm².", "rev-vdW-DF2": -2.63, "r²SCAN+rVV10": -2.67, "optB88-vdW": -2.57, "BEEF-vdW": -2.44}, {"member": "bare Cu(100)", "note": "At 4.51 molecules per nm².", "rev-vdW-DF2": -1.77, "r²SCAN+rVV10": -1.82, "optB88-vdW": -1.68, "BEEF-vdW": -1.59}, {"member": "bare Cu(111)", "note": "At 4.55 molecules per nm².", "rev-vdW-DF2": -2.06, "r²SCAN+rVV10": -2.13, "optB88-vdW": -2.05, "BEEF-vdW": -1.9}, {"member": "bare Ir(111)", "note": "At 4.49 molecules per nm². ", "rev-vdW-DF2": -2.78, "r²SCAN+rVV10": -2.79, "optB88-vdW": -2.73, "BEEF-vdW": -2.6}, {"member": "bare Mo(110)", "note": "At 4.77 molecules per nm².", "rev-vdW-DF2": -2.39, "r²SCAN+rVV10": -2.54, "optB88-vdW": -2.36, "BEEF-vdW": -2.26}, {"member": "bare Ni(111)", "note": "At 4.81 molecules per nm².", "rev-vdW-DF2": -1.62, "r²SCAN+rVV10": -1.53, "optB88-vdW": -1.56, "BEEF-vdW": -1.42}, {"member": "bare Pt(111)", "note": "At 4.28 molecules per nm².", "rev-vdW-DF2": -2.11, "r²SCAN+rVV10": -2.09, "optB88-vdW": -2.05, "BEEF-vdW": -1.92}, {"member": "bare Rh(111)", "note": "At 4.60 molecules per nm².", "rev-vdW-DF2": -2.17, "r²SCAN+rVV10": -2.11, "optB88-vdW": -2.14, "BEEF-vdW": -1.96}, {"member": "bare Ru(0001)", "note": "At 4.54 molecules per nm².", "rev-vdW-DF2": -2.8, "r²SCAN+rVV10": -2.81, "optB88-vdW": -2.76, "BEEF-vdW": -2.6}, {"member": "bare RuAl(110)", "note": "At 3.99 molecules per nm².", "rev-vdW-DF2": -2.25, "r²SCAN+rVV10": -2.28, "optB88-vdW": -2.21, "BEEF-vdW": -2.11}, {"member": "bare Ta(110)", "note": "At 4.35 molecules per nm².", "rev-vdW-DF2": -2.51, "r²SCAN+rVV10": -2.74, "optB88-vdW": -2.46, "BEEF-vdW": -2.41}, {"member": "bare TiN(100)", "note": "At 4.48 molecules per nm².", "rev-vdW-DF2": -0.02, "r²SCAN+rVV10": 0.12, "optB88-vdW": 0.03, "BEEF-vdW": 0.13}, {"member": "bare W(110)", "note": "At 4.72 molecules per nm².", "rev-vdW-DF2": -2.63, "r²SCAN+rVV10": -2.86, "optB88-vdW": -2.57, "BEEF-vdW": -2.56}], "agreement": {"margin": 0.3, "all methods": {"on_each_member's_sign": {"agree": 15, "disagree": 0, "too_close_to_tell": 1}, "on_each_pair's_order": {"agree": 83, "disagree": 0, "too_close_to_tell": 37}}, "r²SCAN+rVV10 against rev-vdW-DF2": {"on_each_member's_sign": {"agree": 15, "disagree": 0, "too_close_to_tell": 1}, "on_each_pair's_order": {"agree": 84, "disagree": 0, "too_close_to_tell": 36}, "mean_difference": -0.0288, "mean_absolute_difference_as_percent_of_the_mean_size": 4.9, "mean_absolute_difference_in_changes_between_members_as_percent_of_their_mean_size": 17.7}, "optB88-vdW against rev-vdW-DF2": {"on_each_member's_sign": {"agree": 15, "disagree": 0, "too_close_to_tell": 1}, "on_each_pair's_order": {"agree": 90, "disagree": 0, "too_close_to_tell": 30}, "mean_difference": 0.0475, "mean_absolute_difference_as_percent_of_the_mean_size": 2.4, "mean_absolute_difference_in_changes_between_members_as_percent_of_their_mean_size": 2.8}, "BEEF-vdW against rev-vdW-DF2": {"on_each_member's_sign": {"agree": 15, "disagree": 0, "too_close_to_tell": 1}, "on_each_pair's_order": {"agree": 89, "disagree": 0, "too_close_to_tell": 31}, "mean_difference": 0.166, "mean_absolute_difference_as_percent_of_the_mean_size": 8.3, "mean_absolute_difference_in_changes_between_members_as_percent_of_their_mean_size": 8.2}}}]}